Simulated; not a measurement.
{"series": "Ordered monolayers: R = octadecyl; bare Ni(111); 4.81 molecules per nm²", "what_changes": "the head", "about": "These values are gathered from the members' own records, and the series may have further members that aren't given here. A pair of members is compared in the methods that have both. The methods disagree on it if two put it in opposite orders, each by more than any stated margin, and it's otherwise too close to tell if one is within that margin. Signs are counted likewise. A percentage is null where the mean size is within the margin. Agreement between methods doesn't show that they're right.", "quantities": [{"quantity": "the energy of the equation, per molecule, in eV", "methods_and_checks": ["Plane-wave PAW DFT in VASP 6.6.1, at 0 K with no vibrations. rev-vdW-DF2 relaxed the structures, and r²SCAN+rVV10, optB88-vdW and BEEF-vdW are single points on those. These calculations missed our marks against measured monolayers, as their changes of work function are off by 69 to 87%, mostly too negative, and their energies are unchecked. A second, harder search of 55 random layers found a packing over 0.1 eV lower for 3 of them, by up to 0.3 eV (16%). It moved their changes of work function, which depend strongly on the packing, by about 0.14 eV (12%) on average, and by up to 1.6 eV."], "members": [{"member": "R–COOH → RCOO* + ½ H₂", "rev-vdW-DF2": -2.3, "r²SCAN+rVV10": -2.63, "optB88-vdW": -3.05, "BEEF-vdW": -1.7}, {"member": "R–C≡CH → RCC* + ½ H₂", "rev-vdW-DF2": -3.27, "r²SCAN+rVV10": -3.41, "optB88-vdW": -3.71, "BEEF-vdW": -2.24}, {"member": "R–NH₂ → RNH₂*", "rev-vdW-DF2": -2.25, "r²SCAN+rVV10": -2.35, "optB88-vdW": -2.88, "BEEF-vdW": -1.5}, {"member": "R–PO(OH)₂ → RPO₃* + H₂", "rev-vdW-DF2": -2.14, "r²SCAN+rVV10": -2.81, "optB88-vdW": -2.91, "BEEF-vdW": -1.16}, {"member": "R–PO(OH)₂ → RPO₃H* + ½ H₂", "rev-vdW-DF2": -2.85, "r²SCAN+rVV10": -3.26, "optB88-vdW": -3.61, "BEEF-vdW": -2.08}, {"member": "R–SH → RS* + ½ H₂", "rev-vdW-DF2": -3.1, "r²SCAN+rVV10": -3.26, "optB88-vdW": -3.67, "BEEF-vdW": -2.23}], "agreement": {"margin": 0.1, "all methods": {"on_each_member's_sign": {"agree": 6, "disagree": 0}, "on_each_pair's_order": {"agree": 9, "disagree": 2, "too_close_to_tell": 4}}, "r²SCAN+rVV10 against rev-vdW-DF2": {"on_each_member's_sign": {"agree": 6, "disagree": 0}, "on_each_pair's_order": {"agree": 11, "disagree": 2, "too_close_to_tell": 2}, "mean_difference": -0.302, "mean_absolute_difference_as_percent_of_the_mean_size": 11.4, "mean_absolute_difference_in_changes_between_members_as_percent_of_their_mean_size": 43.8}, "optB88-vdW against rev-vdW-DF2": {"on_each_member's_sign": {"agree": 6, "disagree": 0}, "on_each_pair's_order": {"agree": 10, "disagree": 0, "too_close_to_tell": 5}, "mean_difference": -0.653, "mean_absolute_difference_as_percent_of_the_mean_size": 24.6, "mean_absolute_difference_in_changes_between_members_as_percent_of_their_mean_size": 26.7}, "BEEF-vdW against rev-vdW-DF2": {"on_each_member's_sign": {"agree": 6, "disagree": 0}, "on_each_pair's_order": {"agree": 13, "disagree": 0, "too_close_to_tell": 2}, "mean_difference": 0.833, "mean_absolute_difference_as_percent_of_the_mean_size": 31.4, "mean_absolute_difference_in_changes_between_members_as_percent_of_their_mean_size": 33.6}}}, {"quantity": "the change of work function, in eV", "methods_and_checks": ["Plane-wave PAW DFT in VASP 6.6.1, at 0 K with no vibrations. rev-vdW-DF2 relaxed the structures, and r²SCAN+rVV10, optB88-vdW and BEEF-vdW are single points on those. These calculations missed our marks against measured monolayers, as their changes of work function are off by 69 to 87%, mostly too negative, and their energies are unchecked. A second, harder search of 55 random layers found a packing over 0.1 eV lower for 3 of them, by up to 0.3 eV (16%). It moved their changes of work function, which depend strongly on the packing, by about 0.14 eV (12%) on average, and by up to 1.6 eV."], "members": [{"member": "R–COOH → RCOO* + ½ H₂", "rev-vdW-DF2": -1.62, "r²SCAN+rVV10": -1.51, "optB88-vdW": -1.56, "BEEF-vdW": -1.42}, {"member": "R–C≡CH → RCC* + ½ H₂", "rev-vdW-DF2": -1.51, "r²SCAN+rVV10": -1.27, "optB88-vdW": -1.47, "BEEF-vdW": -1.3}, {"member": "R–NH₂ → RNH₂*", "rev-vdW-DF2": -3.15, "r²SCAN+rVV10": -3.05, "optB88-vdW": -3.1, "BEEF-vdW": -3.06}, {"member": "R–PO(OH)₂ → RPO₃* + H₂", "rev-vdW-DF2": -1.24, "r²SCAN+rVV10": -0.98, "optB88-vdW": -1.13, "BEEF-vdW": -0.98}, {"member": "R–PO(OH)₂ → RPO₃H* + ½ H₂", "rev-vdW-DF2": -1.39, "r²SCAN+rVV10": -1.29, "optB88-vdW": -1.35, "BEEF-vdW": -1.2}, {"member": "R–SH → RS* + ½ H₂", "rev-vdW-DF2": -1.88, "r²SCAN+rVV10": -1.77, "optB88-vdW": -1.8, "BEEF-vdW": -1.69}], "agreement": {"margin": 0.3, "all methods": {"on_each_member's_sign": {"agree": 6, "disagree": 0}, "on_each_pair's_order": {"agree": 9, "disagree": 0, "too_close_to_tell": 6}}, "r²SCAN+rVV10 against rev-vdW-DF2": {"on_each_member's_sign": {"agree": 6, "disagree": 0}, "on_each_pair's_order": {"agree": 9, "disagree": 0, "too_close_to_tell": 6}, "mean_difference": 0.153, "mean_absolute_difference_as_percent_of_the_mean_size": 8.5, "mean_absolute_difference_in_changes_between_members_as_percent_of_their_mean_size": 11.0}, "optB88-vdW against rev-vdW-DF2": {"on_each_member's_sign": {"agree": 6, "disagree": 0}, "on_each_pair's_order": {"agree": 9, "disagree": 0, "too_close_to_tell": 6}, "mean_difference": 0.0633, "mean_absolute_difference_as_percent_of_the_mean_size": 3.5, "mean_absolute_difference_in_changes_between_members_as_percent_of_their_mean_size": 4.3}, "BEEF-vdW against rev-vdW-DF2": {"on_each_member's_sign": {"agree": 6, "disagree": 0}, "on_each_pair's_order": {"agree": 9, "disagree": 0, "too_close_to_tell": 6}, "mean_difference": 0.19, "mean_absolute_difference_as_percent_of_the_mean_size": 10.6, "mean_absolute_difference_in_changes_between_members_as_percent_of_their_mean_size": 8.3}}}]}